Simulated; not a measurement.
{"formula": "Ti5AuSb3", "space_group": "P6_3/mcm", "property": "Bader charges", "method": {"name": "r²SCAN, with Bader's analysis of the density", "program": "our DFT code", "known_error": "In our tests on over 100 crystals, our DFT code's and VASP's mean charges of an element differed by 0.01 e in the median, and by about 0.3 e at most, in perchlorates, where our DFT code's match a calculation with all the electrons."}, "notes": ["Sites are numbered by element in the order of the structure's list, and are given only where an element's atoms differ by 0.05 e or more.", "A Bader charge is not an oxidation state: in a salt it's usually smaller, and in an alloy it also counts how the atoms share the space.", "Our own script averages the atoms' charges, and gives any maximum of the density on a bond between two like atoms of a non-metal or metalloid to those atoms.", "Electrons between the atoms, as in an electride, count as an atom's unless the density has a maximum there.", "The values leave out spin–orbit coupling."], "values": {"mean_charges_e": {"Ti": 1.13, "Au": -1.22, "Sb": -1.48}, "charges_of_unlike_sites_e": {"Ti1": 0.94, "Ti2": 1.25}, "mean_basin_volumes_Å3": {"Ti": 11.9, "Au": 21.8, "Sb": 27.9}}, "structure": {"cell": {"a": 8.274, "c": 5.567}, "sites": [["Ti", "4d", "1/3", "2/3", 0], ["Ti", "6g", 0.2808, 0, 0.25], ["Au", "2b", 0, 0, 0], ["Sb", "6g", 0.6182, 0, 0.25]], "relaxed_in": "r²SCAN", "starting_structure": "a guess, made by putting other elements into another crystal's structure, and relaxing or resizing it with learned potentials"}, "ground_state": {"method": "r²SCAN", "program": "our DFT code", "energy_above_hull_meV_per_atom": 0, "magnetic_order": "none"}, "run_times": {"this_property": ["Our DFT code, r²SCAN single point with Bader charges (18 atoms, 324 k-points): 82 s on 4 vCPUs (Intel Xeon)."]}}